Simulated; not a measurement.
{"property": "nucleation of a metal on a surface: a small cluster, flat against heaped", "metal": "Rh", "atoms": 4, "substrate": "bare TiN(111), ending in Ti", "series": ["Rh clusters on bare TiN(111), ending in Ti, by the number of atoms", "Clusters of 4 atoms on bare TiN(111), ending in Ti, by the metal", "Clusters of 4 Rh atoms, by the substrate"], "slab": "The slab was cut from the bulk crystal, with 7 atomic layers, of which 4 are Ti. The lowest 3 are held at the bulk's places. A held layer of O covers its back. Its cell has 96 atoms. This slab's lowest state is magnetic in r²SCAN+rVV10, and more weakly so in RPBE, which wasn't checked against a measurement.", "method": "Plane-wave PAW DFT, with a dipole correction, a 3×3 k-mesh and 0.15 eV of Gaussian smearing, from which the energies are extrapolated to none. PBEsol (cutoff 510 eV) chose the structures. r²SCAN+rVV10 (570 eV) and RPBE (510 eV) relaxed those again wherever they give a value, with no wider search. All are on r²SCAN+rVV10's lattice. In the DFT code each final energy had a search for lower electronic states with collinear spins, which doesn't try every magnetic order. There is no spin–orbit, zero-point or thermal term, and no vibrations were calculated. The free atom is in each method's lowest state, which needn't be the real atom's.", "search": "The learned potentials PET-MAD-S v1.6.0 and PET-OMat-S v1.0.0 (with D3) and a third one relaxed 450 random, grown and altered starts, and any that split or came within 4.3 Å of its periodic image was dropped. PBEsol at 450 eV on a 2×2 k-mesh shifted off Γ began to relax 12 of their low structures, and went on with 4, of which 1 had the full settings. A potential also chose some of the relaxations' steps, but every structure here ends on DFT's own forces (at most 0.06 eV/Å, or 0.08 in the other relaxed methods).", "definitions": "A cluster is heaped if an atom sits on top of others, or stands over 1.2 Å above one and clearly further from the slab, so an upright one counts. Any other is called flat, and can be tilted, puckered or even three-dimensional. Either may be a saddle. One under which a bond of the slab has parted counts apart, as reacted. Reactions, alloying and defects weren't searched for. But for their difference, the energies are of the lower of flat and heaped, and a positive binding is a gain.", "known_errors": "This method missed our own marks against measurements. In r²SCAN+rVV10, dimers' binding on metals had a median error of 47% (0.09 eV; always guessing the measured median gives 34%), too strong in 6 of 14, with the right sign in 10 of 11 changes over 0.1 eV. Lone atoms' binding, nearly all on metals, had a median error of 26% (0.53 eV; always guessing the measured median gives 15%), too strong in 21 of 26, with the right sign in 48 of 62 changes over 0.1 eV. Whether the flat cluster of six is the lower gave the observed wetting in 50 of 59 pairs, and wrongly said 'wets' in 9 and 'does not wet' in 0, while guessing that metals alone are wetted gets 50. No nitride, silica or passivated face was among these. A search of twice the effort from another seed, on 25 random pairs of this sort, ended over 0.1 eV lower for 8 of 129 structures and as much higher for 1 (by at most 1.2 eV, or 11% of that one's binding against free atoms). It found 6 forms that the first hadn't, and missed 3. With a denser mesh (and a metal one layer thicker) or a wider sheet, the binding per atom of 12 clusters of four against free atoms moved by at most 0.09 eV (2%). Heaped less flat moved by at most 0.11 eV (10% of its mean size), but for one case whose new search missed the lowest heap, by 2.0 eV.", "doubts": ["Some of these results are doubtful; see the notes after them."], "energies_eV": {"binding per atom, against lone adatoms": {"PBEsol": 0.11, "r²SCAN+rVV10": 0.21, "RPBE": 0.09}, "binding of the last atom, against a lone adatom": {"PBEsol": 0.13, "r²SCAN+rVV10": 0.34, "RPBE": 0.13}, "energy per atom over the bulk metal": {"PBEsol": -0.52, "r²SCAN+rVV10": -0.59, "RPBE": -0.85}, "binding per atom, against free atoms": {"PBEsol": 7.19, "r²SCAN+rVV10": 6.38, "RPBE": 5.84}, "binding against two clusters, of 2 and 2 atoms": {"PBEsol": 0.24, "r²SCAN+rVV10": 0.45, "RPBE": 0.25}}, "agreement_on_the_sign": {"binding per atom, against lone adatoms": "all 3 methods agree"}, "forms_not_found": {"heaped": "Of the heaped structures that PBEsol followed, 3 became flat."}, "structures_in_PBEsol": {"surface_cell_ang": [[10.35, 0.0], [-5.17, 8.96]], "flat": {"shape": "a line", "raised_atoms": 0, "distances_between_neighbours_ang": [2.89, 2.91, 2.91], "each_atom's_nearest_in_the_slab_ang": ["Ti 2.36, Ti 2.44, Ti 2.54", "Ti 2.35, Ti 2.48, Ti 2.54", "Ti 2.35, Ti 2.49, Ti 2.53", "Ti 2.36, Ti 2.45, Ti 2.54"], "heights_over_the_clean_slab's_highest_atom_but_H_ang": [1.82, 1.83, 1.83, 1.82], "largest_move_of_a_slab_atom_but_H_ang": 0.1, "bader_charge_e": -3.76, "atoms'_Hirshfeld_moments_muB": [0.0, 0.0, 0.0, 0.0], "moment_of_the_cell_muB": 0.0, "work_function_eV": 4.24, "binding_within_the_cluster_lifted_off_and_frozen_eV": 5.45, "binding_of_that_frozen_cluster_to_the_slab_eV": 23.32, "distance_to_its_periodic_image_ang": 5.2, "atoms_from_its_middle_ang": ["Rh 3.77 2.16 0.00", "Rh 1.24 0.73 0.00", "Rh -1.26 -0.71 0.00", "Rh -3.76 -2.19 0.00"], "nearest_slab_atoms_ang": ["Ti -0.52 -2.07 -1.77", "Ti 2.07 -0.58 -1.77", "Ti 4.66 0.89 -1.79", "Ti -3.10 -3.58 -1.79", "Ti 2.12 2.29 -1.80", "Ti -3.04 -0.68 -1.80", "Ti -0.46 0.81 -1.80", "Ti -5.57 -2.13 -1.78", "Ti 4.63 3.77 -1.78", "N 2.97 0.84 -2.95", "N -2.21 -2.14 -2.95", "N 0.38 -0.65 -2.95"]}}, "lone_adatom": {"binding_against_the_free_atom_eV": {"PBEsol": 7.08, "r²SCAN+rVV10": 6.17, "RPBE": 5.75}, "in_PBEsol": {"each_atom's_nearest_in_the_slab_ang": ["Ti 2.42, Ti 2.42, Ti 2.43"], "heights_over_the_clean_slab's_highest_atom_but_H_ang": [1.81], "largest_move_of_a_slab_atom_but_H_ang": 0.08, "bader_charge_e": -1.08, "atoms'_Hirshfeld_moments_muB": [0.0], "moment_of_the_cell_muB": 2.6, "work_function_eV": 4.45}}, "free_atom's_unpaired_electrons": {"PBEsol": 3.0, "r²SCAN+rVV10": 3.0, "RPBE": 3.0}, "bulk_metal_cohesive_energy_eV": {"PBEsol": 6.67, "r²SCAN+rVV10": 5.79, "RPBE": 4.99}, "clean_slab_in_PBEsol": {"work_function_eV": 4.6}, "other_runs": "Those of the lone adatom, the clean slab and the other references are in this pair's record of two atoms, and each smaller cluster's in its own.", "notes_on_the_results": {"doubts": ["Under the lone adatom, the slab's own moment changed by -4 μB in PBEsol.", "Under the flat cluster of 3, the slab's own moment changed by -7 μB in PBEsol.", "Under the flat cluster, the slab's own moment changed by -7 μB in PBEsol.", "With 4 Rh a learned potential gave a lower structure that came too near its periodic image, such as an endless chain, so a larger cell may hold a lower and longer shape.", "The program questioned the state or energy of the lone adatom in r²SCAN+rVV10 (unconfirmed_state) and the lone adatom in RPBE (unconfirmed_state).", "The clean slab is magnetic in PBEsol, r²SCAN+rVV10 and RPBE, which may be an artefact, and the energies there include whatever of that magnetism the metal quenches."]}, "run_times": ["relaxations with a learned potential, and not DFT, 4 runs (100 atoms): 1 to 25 s each on one shared H100.", "search for a cluster's structures on the learned potential PET-MAD-S v1.6.0 (100 atoms): 549 s on 8 vCPUs (AMD EPYC).", "search for a cluster's structures on the learned potential PET-OMat-S v1.0.0 (100 atoms): 821 s on 8 vCPUs (AMD EPYC).", "PBEsol points of a first look at a cluster, in the DFT code, 3 runs (100 atoms): 190 to 217 s each on 16 vCPUs (AMD EPYC).", "PBEsol points of a first look at a cluster (first steps chosen on PET-MAD-S v1.6.0, corrected to them), in the DFT code, 3 runs (100 atoms): 166 to 242 s each on 16 vCPUs (AMD EPYC).", "PBEsol points of a first look at a cluster (first steps chosen on PET-OMat-S v1.0.0, corrected to them), in the DFT code, 6 runs (100 atoms): 189 to 264 s each on 16 vCPUs (AMD EPYC).", "PBEsol points that relax a cluster, in the DFT code (100 atoms): 91 s on 16 vCPUs (AMD EPYC).", "PBEsol points that relax a cluster (first steps chosen on PET-OMat-S v1.0.0, corrected to them), in the DFT code (100 atoms): 574 s on 16 vCPUs (AMD EPYC).", "PBEsol points that relax a cluster, with the search for lower states, in the DFT code (100 atoms): 356 s on 32 vCPUs (AMD EPYC).", "r²SCAN+rVV10 points that relax a cluster, with the search for lower states, in the DFT code (100 atoms): 1,192 s on 32 vCPUs (AMD EPYC).", "RPBE points that relax a cluster, with the search for lower states, in the DFT code (100 atoms): 495 s on 32 vCPUs (AMD EPYC).", "PBEsol single points of a cluster lifted off its slab, with the search for lower states, in the DFT code (4 atoms): 165 s on 8 vCPUs (AMD EPYC)."]}